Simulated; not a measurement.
{"series": "Local modes of Al_Zr–H_i in Hf₀.₅Zr₀.₅O₂ in hafnia's polar orthorhombic form, with Hf and Zr in alternate (001) planes, by charge", "what_changes": "the charge", "about": "These values are gathered from the members' own records, and the series may have further members that aren't given here. A pair of members is compared in the methods that have both. The methods disagree on it if two put it in opposite orders, each by more than any stated margin, and it's otherwise too close to tell if one is within that margin. Signs are counted likewise. A percentage is null where the mean size is within the margin. Agreement between methods doesn't show that they're right.", "quantities": [{"quantity": "the harmonic wavenumber of the highest local vibrational mode of the defect's light atoms and their neighbours, in cm⁻¹", "methods_and_checks": ["Plane-wave PAW DFT in VASP, by finite displacements, in cells of 64 to 224 sites. Each method relaxes the defect itself, on one fixed lattice. A mode counts as local only outside the host's phonon bands, so a defect with none may still vibrate faster than one whose mode lies in a gap between them. Another method's value is for the mode that is highest in r²SCAN, though it may not be that method's own highest. It's r²SCAN's value times their ratio, which may be from a smaller cell or fewer k-points. A small v is a vacancy. For modes of H, r²SCAN passed a check against 43 measured lines, mostly stretches, in Si, Ge, III–V and II–VI compounds and oxides. Taking the anharmonic fundamental where one is given, it was 3.3% off on average and 12% at worst, and its changes between defects in one host were 15% off, with the right sign in all 61 that were over 3%. Ten of those stretches have only a harmonic value, which was 5% too high on average. With the same anharmonic shifts, HSE06 was about 4% off (mostly too high), PBEsol 6% (mostly too low) and RPBE 3%."], "members": [{"member": "-2", "note": "In r²SCAN it lies 95% above the host's phonon bands. The light atom with the largest share is H (98%), which is nearest to Hf at 1.98 Å and O at 2.13 Å.", "r²SCAN": 1526.0, "HSE06": 1511.0, "PBEsol": 1462.0, "RPBE": 1521.0}, {"member": "0", "note": "In r²SCAN it lies 343% above the host's phonon bands. The light atom with the largest share is H (94%), which is nearest to O at 0.98 Å and Hf at 2.46 Å.", "r²SCAN": 3469.0, "HSE06": 3564.0, "PBEsol": 3243.0, "RPBE": 3350.0}], "agreement": {"margin": 10.0, "all methods": {"on_each_member's_sign": {"agree": 2, "disagree": 0}, "on_each_pair's_order": {"agree": 1, "disagree": 0}}, "HSE06 against r²SCAN": {"on_each_member's_sign": {"agree": 2, "disagree": 0}, "on_each_pair's_order": {"agree": 1, "disagree": 0}, "mean_difference": 40.0, "mean_absolute_difference_as_percent_of_the_mean_size": 2.2, "mean_absolute_difference_in_changes_between_members_as_percent_of_their_mean_size": 5.7}, "PBEsol against r²SCAN": {"on_each_member's_sign": {"agree": 2, "disagree": 0}, "on_each_pair's_order": {"agree": 1, "disagree": 0}, "mean_difference": -145.0, "mean_absolute_difference_as_percent_of_the_mean_size": 5.8, "mean_absolute_difference_in_changes_between_members_as_percent_of_their_mean_size": 8.3}, "RPBE against r²SCAN": {"on_each_member's_sign": {"agree": 2, "disagree": 0}, "on_each_pair's_order": {"agree": 1, "disagree": 0}, "mean_difference": -62.0, "mean_absolute_difference_as_percent_of_the_mean_size": 2.5, "mean_absolute_difference_in_changes_between_members_as_percent_of_their_mean_size": 5.9}}}]}